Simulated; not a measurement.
{"material": "Cmce Ga(001) on P-3m1 MgBr₂(0001)", "family": "metals on semiconductors and insulators", "design": {"substrate": "MgBr2", "film": "Ga", "fit": 1}, "method": "One abrupt interface between two stoichiometric slabs in vacuum, at 0 K, with the film strained to the substrate. Indices are on the axes of each space group's standard setting. Each crystal was relaxed beforehand in r²SCAN+rVV10 in VASP. The learned potential PET-MAD ranked its faces and endings, and with D3 chose the arrangement, and but for magnetic metals and some other magnets set the film's thinning and inner displacements and each slab's far face, which DFT holds as they are. r²SCAN+rVV10 in our DFT code (PAW, 480 eV, dipole correction) relaxed up to 6 Å on each side of the interface, and the same atoms of each slab alone, for up to three pairs of endings. The values are those of the pair with the highest work of separation less the cost of its two cuts, which is the potential's less what the bare slabs gain in DFT. Band edges are those of the unstrained bulk crystals in HSE06, plus any spin–orbit shift from r²SCAN in VASP, lined up by the atoms' potentials in each slab's middle, and followed to the interface along any field there.", "check_against_measurements": {"summary": "The barriers were compared with published measurements on 249 pairs, whatever face was measured and with a pair's two barriers related by its measured gap, and were 0.45 eV off for electrons and 0.53 for holes (root mean square), with the largest misses on wide gaps. Their differences between two substrates under one metal beat predicting none, though for electrons only narrowly without the gaps of over 5 eV, but those between two metals on one substrate didn't: they were 0.44 eV off against 0.38, though 70% of those measured at 0.2 eV or more had the right sign. The works were compared with those of 62 pairs, mostly from liquid drops on ceramics or glass and then raised by 28% (the median by which the solid metals' calculated surface energies exceed their liquids' measured surface tensions), and were 0.76 J/m² too high on average, most of all on nitrides, SiC and diamond, and their differences were worse than predicting none (1.04 against 0.54 J/m²). The dipole is unchecked. Where two metals' barriers were calculated to differ by 0.65 eV or more, the measured difference was typically a third of that, so a ranking of metals is the calculation's, and may not hold in real contacts. The 25 electron barriers that were calculated at 0.6 eV or less, with 1.5 eV or more for holes, were 0.5 eV too low on average. About a fifth of the library was added after this comparison: most of its magnets, ordered alloys and semimetals, every crystal of over 24 atoms, and those with Pr, Nd or a noble gas. Eleven electron barriers with those metals, seven of them Cr's, were then 0.77 eV off, or 0.43 without Cr on BN, which was 2.2 eV too low. Three more were stopped unfinished.", "properties": {"electron barrier": {"bar": "missed, with an error in a change of substrate of 0.63 eV, against a bar of 0.40 and 1.31 for predicting no change", "least_change_taken_as_resolved": "0.65 eV"}, "hole barrier": {"bar": "missed, with an error in a change of substrate of 0.80 eV, against a bar of 0.40 and 1.71 for predicting no change", "least_change_taken_as_resolved": "0.8 eV"}}, "failed": {"a barrier's change between two metals on one substrate": "an error of 0.44 eV, against a bar of 0.40 and 0.38 for predicting no change", "work of separation": "an error in a change of 1.04 J/m², against a bar of 0.45 and 0.54 for predicting no change"}}, "known_limit": "Against measurements of liquid metals on crystals with a gap, this method's works of separation did worse than predicting no change. They are those of ideal, clean faces, and can be many times the measured ones, above all on diamond, SiC and nitrides.", "warnings": ["Nothing tests how far the two crystals would react in time, or whether this interface could be grown. Other faces, endings or oxygen contents can give very different values."], "substrate": {"formula": "MgBr2", "space_group": "P-3m1", "lattice_lengths_A": [3.824, 3.824, 6.25], "face": "(0001)", "cells_in_the_ending": 1, "outer_planes_before_relaxing": "Br, Mg at 1.5 Å, Br at 3.0 Å", "on_the_relaxed_bare_face": "each element's outermost atom lies at a depth of 0.0 Å for Br and 1.5 Å for Mg", "hse06_gap_eV": 5.46, "r2scan_rvv10_gap_without_spin_orbit_coupling_eV": 5.14, "spin_orbit_coupling_included": true, "bare_ionisation_energy_eV": 7.85, "bare_electron_affinity_eV": 2.39}, "film": {"formula": "Ga", "space_group": "Cmce", "lattice_lengths_A": [4.465, 7.564, 4.483], "face": "(001)", "cells_in_the_ending": 1, "outer_planes_before_relaxing": "Ga, Ga at 0.8 Å, Ga at 2.2 Å, Ga at 3.0 Å", "note": "The lattice lengths are the unstrained crystal's, and the bare levels the strained film's.", "bare_work_function_eV": 4.24}, "fit": "3 cells of Ga(001) on 4 of MgBr₂(0001), with [3-10] along [11-20], in 50.6 Å² and 72 atoms; the film is strained by +1.1% and −1.1% in the plane and +0.5% along its normal", "values": {"electron_barrier_eV": 1.56, "hole_barrier_eV": 3.9, "work_of_separation_J_per_m2": 0.22, "shortest_distance_across_A": 3.49, "interface_dipole_eV": 0.29}, "standard_errors": {}, "definitions": {"electron_barrier_eV": "The substrate's conduction edge less the Fermi level.", "hole_barrier_eV": "The Fermi level less the substrate's valence edge.", "work_of_separation_J_per_m2": "The energy to part the interface into two relaxed slabs, with the film still strained.", "shortest_distance_across_A": "The shortest distance between an atom of the substrate and one of the film.", "interface_dipole_eV": "How far joining raises the film's levels against the substrate's, from where a common vacuum level puts them."}, "search": ["the learned potential PET-MAD, with D3's dispersion, relaxed 32 placings, and has a work of separation of 0.28 J/m² for this one", "MgBr₂ ends, before relaxing and in one cell of its face, in Br, Mg at 1.5 Å, Br at 3.0 Å", "Ga ends, before relaxing and in one cell of its face, in Ga, Ga at 0.8 Å, Ga at 2.2 Å, Ga at 3.0 Å"], "other_endings": [], "bonding": "shortest distance across 3.49 Å (Ga–Br, the film's atom first); contacts within 1.17 times their covalent radii and 0.7 Å of both atoms' shortest: none", "structure": {"cell_A": [[7.647, 0.0, 0.0], [-3.824, 6.623, 0.0], [0.0, 0.0, 44.8]], "symbols": "Br Mg Br Br Mg Br Br Mg Br Br Mg Br Br Mg Br Br Mg Br Br Mg Br Br Mg Br Br Mg Br Br Mg Br Br Mg Br Br Mg Br Ga Ga Ga Ga Ga Ga Ga Ga Ga Ga Ga Ga Ga Ga Ga Ga Ga Ga Ga Ga Ga Ga Ga Ga Ga Ga Ga Ga Ga Ga Ga Ga Ga Ga Ga Ga", "substrate_atoms": 36, "positions_from_the_learned_potential_A": [[1.91, 1.1, 7.24], [0.0, 0.0, 8.74], [0.0, 2.21, 10.24], [1.91, 1.1, 13.5], [0.0, 0.0, 15.0], [-0.0, 2.21, 16.49], [1.9, 1.11, 19.7], [7.63, 0.01, 21.17], [0.01, 2.21, 22.7], [0.0, 4.42, 7.24], [-1.91, 3.31, 8.74], [-1.91, 5.52, 10.24], [-0.0, 4.42, 13.5], [5.74, 3.31, 15.0], [-1.91, 5.52, 16.49], [-0.02, 4.42, 19.7], [5.73, 3.32, 21.18], [-1.93, 5.52, 22.71], [5.74, 1.1, 7.24], [3.82, 0.0, 8.74], [3.83, 2.21, 10.24], [5.74, 1.1, 13.5], [3.82, -0.0, 15.0], [3.82, 2.21, 16.49], [5.72, 1.11, 19.7], [3.8, 0.01, 21.17], [3.82, 2.22, 22.71], [3.83, 4.42, 7.24], [1.91, 3.31, 8.74], [1.91, 5.52, 10.24], [3.82, 4.42, 13.5], [1.91, 3.31, 15.0], [1.91, 5.52, 16.49], [3.81, 4.42, 19.7], [1.9, 3.32, 21.17], [1.88, 5.53, 22.69], [2.3, 5.8, 37.56], [4.87, 1.33, 37.4], [3.12, 4.34, 35.49], [4.32, 2.27, 34.91], [2.36, 5.66, 33.27], [4.98, 1.09, 32.57], [3.07, 4.4, 31.05], [4.26, 2.35, 30.35], [2.47, 5.54, 28.69], [5.08, 1.02, 28.16], [2.48, 4.41, 26.15], [3.64, 2.18, 26.12], [2.3, 1.38, 37.56], [1.05, 3.54, 37.4], [-0.71, 6.55, 35.49], [0.49, 4.48, 34.91], [2.36, 1.25, 33.27], [1.16, 3.3, 32.57], [-0.76, 6.61, 31.05], [0.44, 4.56, 30.35], [2.47, 1.13, 28.69], [1.26, 3.23, 28.16], [-1.34, 6.61, 26.13], [-0.18, 4.38, 26.14], [-1.52, 3.59, 37.56], [-2.77, 5.75, 37.4], [-0.71, 2.13, 35.49], [0.49, 0.06, 34.91], [-1.47, 3.46, 33.27], [-2.67, 5.51, 32.57], [-0.76, 2.2, 31.05], [0.44, 0.15, 30.35], [-1.36, 3.33, 28.69], [-2.55, 5.44, 28.15], [6.3, 2.2, 26.14], [3.64, 6.59, 26.15]], "relaxed_positions_A": [[1.91, 1.1, 7.24], [0.0, 0.0, 8.74], [0.0, 2.21, 10.24], [1.91, 1.1, 13.5], [0.0, 0.0, 15.0], [0.0, 2.21, 16.49], [1.91, 1.11, 19.7], [7.64, 0.01, 21.2], [0.01, 2.21, 22.7], [0.0, 4.42, 7.24], [-1.91, 3.31, 8.74], [-1.91, 5.52, 10.24], [0.0, 4.42, 13.5], [5.74, 3.31, 15.0], [-1.91, 5.52, 16.49], [-0.01, 4.42, 19.7], [5.73, 3.32, 21.2], [-1.93, 5.52, 22.7], [5.74, 1.1, 7.24], [3.82, 0.0, 8.74], [3.83, 2.21, 10.24], [5.74, 1.1, 13.5], [3.82, 0.0, 15.0], [3.82, 2.21, 16.49], [5.73, 1.12, 19.7], [3.81, 0.01, 21.2], [3.82, 2.22, 22.7], [3.83, 4.42, 7.24], [1.91, 3.31, 8.74], [1.91, 5.52, 10.24], [3.82, 4.42, 13.5], [1.91, 3.31, 15.0], [1.91, 5.52, 16.49], [3.82, 4.42, 19.7], [1.9, 3.32, 21.19], [1.89, 5.54, 22.69], [2.29, 5.77, 37.57], [4.87, 1.31, 37.42], [3.11, 4.32, 35.51], [4.31, 2.25, 34.92], [2.35, 5.64, 33.29], [4.97, 1.07, 32.59], [3.06, 4.38, 31.07], [4.23, 2.33, 30.35], [2.46, 5.52, 28.73], [5.09, 0.99, 28.18], [2.5, 4.44, 26.22], [3.67, 2.22, 26.18], [2.29, 1.36, 37.57], [1.04, 3.52, 37.42], [-0.71, 6.52, 35.51], [0.49, 4.45, 34.92], [2.35, 1.22, 33.29], [1.15, 3.28, 32.59], [-0.76, 6.59, 31.07], [0.41, 4.54, 30.35], [2.46, 1.11, 28.74], [1.27, 3.2, 28.18], [-1.32, 6.65, 26.21], [-0.15, 4.42, 26.19], [-1.53, 3.57, 37.57], [-2.78, 5.72, 37.42], [-0.71, 2.11, 35.51], [0.49, 0.04, 34.92], [-1.47, 3.43, 33.29], [-2.67, 5.48, 32.59], [-0.76, 2.17, 31.07], [0.41, 0.12, 30.35], [-1.37, 3.32, 28.73], [-2.55, 5.41, 28.17], [6.31, 2.23, 26.21], [3.66, 6.63, 26.19]], "largest_force_eV_per_A": 0.014}, "run_times": ["structure search with the learned potential PET-MAD and D3 (72 atoms): 122 s on 16 vCPUs (AMD EPYC).", "r²SCAN+rVV10 potentials and edges of a bulk crystal in our DFT code (3 atoms): 4 s on 16 vCPUs (AMD EPYC).", "HSE06 band edges of a bulk crystal in our DFT code (3 atoms): 5 s on 16 vCPUs (AMD EPYC).", "r²SCAN+rVV10 relaxation of a slab in our DFT code, 3 runs (36 to 72 atoms): 34 to 173 s each on 16 vCPUs (AMD EPYC).", "r²SCAN+rVV10 single point of a slab in our DFT code, 3 runs (36 to 72 atoms): 46 to 171 s each on 16 vCPUs (AMD EPYC, Intel Xeon)."]}